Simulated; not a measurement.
{"material": "P6₃/mmc AgAlO₂(10-10) on P-4m2 CdZnTe₂(112) [zincblende (110)]", "family": "junctions of semiconductors and insulators", "design": {"substrate": "CdZnTe2", "film": "AgAlO2", "fit": 1}, "method": "One abrupt interface between two stoichiometric slabs in vacuum, at 0 K, with the film strained to the substrate. Indices are on the axes of each space group's standard setting. Each crystal was relaxed beforehand in r²SCAN+rVV10 in VASP. The learned potential PET-MAD ranked its faces and endings, and with D3 chose the arrangement, and but for magnetic metals and some other magnets set the film's thinning and inner displacements and each slab's far face, which DFT holds as they are. r²SCAN+rVV10 in our DFT code (PAW, 480 eV, dipole correction) relaxed up to 6 Å on each side of the interface, and the same atoms of each slab alone, for up to three pairs of endings. The values are those of the pair with the highest work of separation less the cost of its two cuts, which is the potential's less what the bare slabs gain in DFT. Band edges are those of the unstrained bulk crystals in HSE06, plus any spin–orbit shift from r²SCAN in VASP, lined up by the atoms' potentials in each slab's middle, and followed to the interface along any field there.", "check_against_measurements": {"summary": "The valence offsets were compared with published measurements on 103 pairs, whatever face was measured, and the conduction offsets on 40, many of them derived from measured gaps. They were 0.91 and 0.93 eV off (root mean square). Half of the valence offsets were within 0.38 eV, but 19 missed by over 1 eV, and the worst by 3.9 eV. Sorted afterwards, those with a face that is said to be made neutral by a partly filled plane, or with a warning of a field, did no better than predicting no change, and those with a gap of over 6 eV were about 1.2 eV off. The work and the dipole are unchecked. About a fifth of the library was added after this comparison: most of its magnets, ordered alloys and semimetals, every crystal of over 24 atoms, and those with Pr, Nd or a noble gas.", "properties": {"valence offset": {"bar": "missed, with a mean error in a change of 0.92 eV, against a bar of 0.35 and 1.76 for predicting no change", "least_change_taken_as_resolved": "0.95 eV"}, "conduction offset": {"bar": "missed, with a mean error in a change of 0.70 eV, against a bar of 0.35 and 1.42 for predicting no change", "least_change_taken_as_resolved": "0.95 eV"}}}, "warnings": ["CdZnTe₂ is a small ordered cell, which stands for a crystal whose mixed atoms are usually disordered. Its gap and band edges may differ from a random one's by a few tenths of an eV.", "Nothing tests how far the two crystals would react in time, or whether this interface could be grown. Other faces, endings or oxygen contents can give very different values."], "caution": "Some of these results are doubtful; see the notes after them.", "substrate": {"formula": "CdZnTe2", "space_group": "P-4m2", "lattice_lengths_A": [4.431, 4.431, 6.381], "face": "(112)", "cells_in_the_ending": 1, "outer_planes_before_relaxing": "CdZnTe₂, CdZnTe₂ at 2.3 Å", "on_the_relaxed_bare_face": "each element's outermost atom lies at a depth of 0.0 Å for Te, 0.9 Å for Cd and 0.9 Å for Zn", "hse06_gap_eV": 1.53, "r2scan_rvv10_gap_without_spin_orbit_coupling_eV": 1.36, "spin_orbit_coupling_included": true, "bare_ionisation_energy_eV": 5.37, "bare_electron_affinity_eV": 3.84}, "film": {"formula": "AgAlO2", "space_group": "P6_3/mmc", "lattice_lengths_A": [2.869, 2.869, 12.224], "face": "(10-10)", "cells_in_the_ending": 1, "outer_planes_before_relaxing": "AgO₂, Al₂ at 0.8 Å, AgO₂ at 1.7 Å, AgO₂ at 2.5 Å", "on_the_relaxed_bare_face": "each element's outermost atom lies at a depth of 0.0 Å for Ag, 0.1 Å for O and 0.9 Å for Al", "note": "The lattice lengths are the unstrained crystal's, and the bare levels the strained film's.", "hse06_gap_eV": 2.88, "r2scan_rvv10_gap_without_spin_orbit_coupling_eV": 1.92, "spin_orbit_coupling_included": true, "bare_ionisation_energy_eV": 6.36, "bare_electron_affinity_eV": 3.48}, "fit": "3 cells of AgAlO₂(10-10) on 2 of CdZnTe₂(112), with [1-210] along [11-1], in 112.1 Å² and 272 atoms; the film is strained by +3.9% and +2.5% in the plane and −1.4% along its normal", "values": {"valence_offset_eV": -1.51, "conduction_offset_eV": -0.16, "work_of_separation_J_per_m2": 0.63, "shortest_distance_across_A": 1.91, "interface_dipole_eV": -0.52, "alignment": "staggered (type II), with the lower conduction edge in AgAlO₂ and the higher valence edge in CdZnTe₂"}, "standard_errors": {}, "definitions": {"valence_offset_eV": "The film's valence edge less the substrate's.", "conduction_offset_eV": "The film's conduction edge less the substrate's.", "work_of_separation_J_per_m2": "The energy to part the interface into two relaxed slabs, with the film still strained.", "shortest_distance_across_A": "The shortest distance between an atom of the substrate and one of the film.", "interface_dipole_eV": "How far joining raises the film's levels against the substrate's, from where a common vacuum level puts them."}, "search": ["the learned potential PET-MAD, with D3's dispersion, relaxed 32 placings, and has a work of separation of 0.61 J/m² for this one", "CdZnTe₂ ends, before relaxing and in one cell of its face, in CdZnTe₂, CdZnTe₂ at 2.3 Å", "AgAlO₂ ends, before relaxing and in one cell of its face, in AgO₂, Al₂ at 0.8 Å, AgO₂ at 1.7 Å, AgO₂ at 2.5 Å", "CdZnTe₂'s indices are on its ordered cell's axes, and its (112) is the (110) face of its parent zincblende"], "other_endings": [], "bonding": "shortest distance across 1.91 Å (O–Zn, the film's atom first); contacts within 1.17 times their covalent radii and 0.7 Å of both atoms' shortest: O–Zn 1.8 per nm² at 1.91–2.05 Å, O–Cd 2.7 per nm² at 2.27–2.42 Å, Ag–Te 4.5 per nm² at 2.66–3.10 Å", "structure": {"cell_A": [[0.0, 8.943, 0.0], [-12.531, 0.0, 0.0], [0.0, 0.0, 56.0]], "symbols": "Te Cd Zn Te Te Cd Zn Te Te Cd Zn Te Te Cd Zn Te Te Cd Zn Te Te Cd Zn Te Te Cd Zn Te Te Cd Zn Te Te Cd Zn Te Te Cd Zn Te Te Cd Zn Te Te Cd Zn Te Te Cd Zn Te Te Cd Zn Te Te Cd Zn Te Te Cd Zn Te Te Cd Zn Te Te Cd Zn Te Te Cd Zn Te Te Cd Zn Te Ag O O Al Al Ag O O Ag O O Al Al Ag O O Ag O O Al Al Ag O O Ag O O Al Al Ag O O Ag O O Al Al Ag O O Ag O O Al Al Ag O O Ag O O Al Al Ag O O Ag O O Al Al Ag O O Ag O O Al Al Ag O O Ag O O Al Al Ag O O Ag O O Al Al Ag O O Ag O O Al Al Ag O O Ag O O Al Al Ag O O Ag O O Al Al Ag O O Ag O O Al Al Ag O O Ag O O Al Al Ag O O Ag O O Al Al Ag O O Ag O O Al Al Ag O O Ag O O Al Al Ag O O Ag O O Al Al Ag O O Ag O O Al Al Ag O O Ag O O Al Al Ag O O Ag O O Al Al Ag O O Ag O O Al Al Ag O O", "substrate_atoms": 80, "positions_from_the_learned_potential_A": [[-4.73, 8.49, 7.42], [-3.59, 1.92, 8.23], [-3.58, 6.33, 8.27], [-4.94, 4.25, 7.58], [-1.54, 6.3, 9.86], [-6.18, 8.62, 9.82], [-6.24, 4.15, 9.86], [-1.52, 2.0, 10.06], [-4.7, 4.1, 12.04], [-3.13, 6.42, 12.16], [-3.13, 1.95, 12.16], [-4.7, 8.75, 12.25], [-1.57, 1.9, 14.3], [-6.27, 4.23, 14.39], [-6.27, 8.7, 14.39], [-1.57, 6.56, 14.49], [-4.7, 8.65, 16.54], [-3.13, 2.03, 16.63], [-3.13, 6.5, 16.63], [-4.7, 4.36, 16.72], [-1.57, 6.45, 18.77], [-6.27, 8.78, 18.86], [-6.27, 4.31, 18.86], [-1.57, 2.17, 18.96], [-4.7, 4.26, 21.01], [-3.13, 6.59, 21.1], [-3.13, 2.11, 21.1], [-4.7, 8.92, 21.19], [-1.64, 2.06, 23.29], [-6.14, 4.34, 23.45], [-6.16, 8.85, 23.43], [-1.62, 6.76, 23.46], [-4.57, 8.85, 25.61], [-2.88, 2.18, 25.88], [-2.99, 6.7, 25.78], [-4.47, 4.53, 25.72], [-1.71, 6.5, 28.13], [-6.29, 0.14, 27.83], [-6.21, 4.68, 27.68], [-1.3, 2.2, 28.22], [-11.0, 8.49, 7.42], [-9.85, 1.92, 8.23], [-9.84, 6.33, 8.27], [-11.21, 4.25, 7.58], [-7.8, 6.3, 9.86], [-12.44, 8.62, 9.82], [-12.51, 4.15, 9.86], [-7.78, 2.0, 10.06], [-10.97, 4.1, 12.04], [-9.4, 6.42, 12.16], [-9.4, 1.95, 12.16], [-10.96, 8.75, 12.25], [-7.83, 1.9, 14.3], [0.0, 4.23, 14.39], [0.0, 8.7, 14.39], [-7.83, 6.56, 14.49], [-10.96, 8.65, 16.54], [-9.4, 2.03, 16.63], [-9.4, 6.5, 16.63], [-10.96, 4.36, 16.72], [-7.83, 6.45, 18.77], [0.0, 8.78, 18.86], [0.0, 4.31, 18.86], [-7.83, 2.17, 18.96], [-10.96, 4.26, 21.01], [-9.4, 6.59, 21.1], [-9.4, 2.11, 21.1], [-10.96, 8.92, 21.19], [-7.76, 2.04, 23.15], [-0.13, 4.4, 23.26], [-0.08, 8.88, 23.28], [-7.72, 6.69, 23.33], [-11.03, 8.78, 25.38], [-9.66, 2.25, 25.21], [-9.52, 6.65, 25.25], [-11.12, 4.59, 25.59], [-7.85, 6.7, 27.23], [-12.41, 8.62, 27.81], [-12.46, 4.51, 27.91], [-7.66, 2.53, 27.1], [-2.07, 6.23, 48.58], [-4.2, 6.23, 48.43], [-12.47, 6.24, 48.43], [-4.94, 7.72, 47.64], [-11.73, 7.73, 47.64], [-8.34, 0.27, 46.92], [-6.14, 0.27, 46.95], [-10.53, 0.27, 46.95], [-2.07, 7.72, 46.06], [-4.22, 7.72, 45.96], [-12.45, 7.73, 45.96], [-5.23, 6.23, 45.22], [-11.44, 6.24, 45.22], [-8.34, 7.72, 44.43], [-6.19, 7.72, 44.42], [-10.48, 7.72, 44.42], [-2.07, 6.23, 43.61], [-4.25, 6.23, 43.59], [-12.42, 6.23, 43.59], [-5.2, 7.72, 42.78], [-11.47, 7.73, 42.78], [-8.34, 0.26, 41.95], [-6.17, 0.27, 41.96], [-10.5, 0.28, 41.96], [-2.07, 7.71, 41.16], [-4.24, 7.73, 41.15], [-12.44, 7.73, 41.15], [-5.2, 6.23, 40.33], [-11.47, 6.24, 40.33], [-8.34, 7.71, 39.5], [-6.17, 7.72, 39.51], [-10.5, 7.73, 39.51], [-2.07, 6.22, 38.71], [-4.24, 6.24, 38.7], [-12.44, 6.23, 38.7], [-5.2, 7.72, 37.88], [-11.47, 7.73, 37.88], [-8.34, 0.26, 37.05], [-6.17, 0.27, 37.06], [-10.5, 0.28, 37.06], [-2.07, 7.71, 36.26], [-4.24, 7.73, 36.25], [-12.44, 7.73, 36.25], [-5.2, 6.23, 35.43], [-11.47, 6.24, 35.43], [-8.34, 7.71, 34.59], [-6.18, 7.71, 34.61], [-10.5, 7.72, 34.6], [-2.08, 6.22, 33.76], [-4.26, 6.22, 33.79], [-12.43, 6.23, 33.79], [-5.19, 7.71, 33.01], [-11.5, 7.72, 33.01], [-8.34, 0.25, 32.11], [-6.21, 0.25, 32.22], [-10.48, 0.25, 32.2], [-2.09, 7.71, 31.26], [-4.22, 7.71, 31.38], [-12.49, 7.74, 31.41], [-5.27, 6.24, 30.52], [-11.55, 6.27, 30.55], [-8.67, 7.7, 29.59], [-5.86, 7.78, 29.63], [-10.99, 7.81, 29.54], [-2.07, 0.27, 48.58], [-4.2, 0.27, 48.43], [-12.47, 0.28, 48.43], [-4.94, 1.76, 47.64], [-11.73, 1.77, 47.64], [-8.34, 3.25, 46.92], [-6.14, 3.25, 46.95], [-10.53, 3.25, 46.95], [-2.07, 1.76, 46.06], [-4.22, 1.76, 45.96], [-12.45, 1.76, 45.96], [-5.23, 0.27, 45.22], [-11.44, 0.27, 45.22], [-8.34, 1.76, 44.43], [-6.19, 1.76, 44.42], [-10.48, 1.76, 44.42], [-2.07, 0.26, 43.61], [-4.25, 0.27, 43.59], [-12.42, 0.27, 43.59], [-5.2, 1.76, 42.78], [-11.47, 1.76, 42.78], [-8.34, 3.24, 41.95], [-6.17, 3.25, 41.96], [-10.5, 3.26, 41.96], [-2.07, 1.75, 41.16], [-4.24, 1.76, 41.15], [-12.44, 1.76, 41.15], [-5.2, 0.27, 40.33], [-11.47, 0.27, 40.33], [-8.34, 1.75, 39.5], [-6.17, 1.76, 39.51], [-10.5, 1.77, 39.51], [-2.07, 0.26, 38.71], [-4.24, 0.27, 38.7], [-12.44, 0.27, 38.7], [-5.2, 1.76, 37.88], [-11.47, 1.76, 37.88], [-8.34, 3.24, 37.05], [-6.17, 3.25, 37.06], [-10.5, 3.26, 37.06], [-2.07, 1.75, 36.26], [-4.24, 1.76, 36.25], [-12.44, 1.76, 36.25], [-5.2, 0.27, 35.43], [-11.47, 0.27, 35.43], [-8.33, 1.76, 34.59], [-6.18, 1.76, 34.61], [-10.5, 1.77, 34.6], [-2.08, 0.27, 33.76], [-4.25, 0.27, 33.8], [-12.43, 0.28, 33.81], [-5.19, 1.76, 33.01], [-11.5, 1.77, 33.02], [-8.35, 3.26, 32.08], [-6.21, 3.25, 32.13], [-10.49, 3.3, 32.15], [-2.08, 1.76, 31.22], [-4.23, 1.75, 31.36], [-12.45, 1.76, 31.39], [-5.27, 0.26, 30.65], [-11.39, 0.32, 30.63], [-8.46, 1.75, 29.6], [-5.97, 1.67, 29.69], [-10.67, 1.76, 29.75], [-2.07, 3.25, 48.58], [-4.2, 3.25, 48.43], [-12.47, 3.26, 48.43], [-4.94, 4.74, 47.64], [-11.73, 4.75, 47.64], [-8.34, 6.23, 46.92], [-6.14, 6.23, 46.95], [-10.53, 6.23, 46.95], [-2.07, 4.74, 46.06], [-4.22, 4.74, 45.96], [-12.45, 4.74, 45.96], [-5.23, 3.25, 45.22], [-11.44, 3.25, 45.22], [-8.34, 4.74, 44.43], [-6.19, 4.74, 44.42], [-10.48, 4.74, 44.42], [-2.07, 3.25, 43.61], [-4.25, 3.25, 43.59], [-12.42, 3.25, 43.59], [-5.2, 4.74, 42.78], [-11.47, 4.75, 42.78], [-8.34, 6.22, 41.95], [-6.17, 6.23, 41.96], [-10.5, 6.24, 41.96], [-2.07, 4.73, 41.16], [-4.24, 4.74, 41.15], [-12.44, 4.74, 41.15], [-5.2, 3.25, 40.33], [-11.47, 3.25, 40.33], [-8.34, 4.73, 39.5], [-6.17, 4.74, 39.51], [-10.5, 4.75, 39.51], [-2.07, 3.24, 38.71], [-4.24, 3.25, 38.7], [-12.44, 3.25, 38.7], [-5.2, 4.74, 37.88], [-11.47, 4.75, 37.88], [-8.34, 6.22, 37.05], [-6.17, 6.23, 37.06], [-10.5, 6.24, 37.06], [-2.07, 4.73, 36.26], [-4.24, 4.74, 36.25], [-12.44, 4.74, 36.25], [-5.2, 3.25, 35.43], [-11.47, 3.25, 35.43], [-8.34, 4.74, 34.58], [-6.18, 4.74, 34.59], [-10.5, 4.75, 34.59], [-2.08, 3.24, 33.76], [-4.25, 3.25, 33.79], [-12.43, 3.26, 33.8], [-5.2, 4.74, 32.98], [-11.5, 4.75, 32.99], [-8.36, 6.22, 32.06], [-6.21, 6.22, 32.11], [-10.5, 6.24, 32.07], [-2.11, 4.73, 31.24], [-4.24, 4.73, 31.35], [-12.5, 4.75, 31.38], [-5.29, 3.21, 30.54], [-11.44, 3.22, 30.57], [-9.03, 4.51, 28.57], [-5.77, 4.72, 29.53], [-11.1, 4.72, 29.45]], "relaxed_positions_A": [[-4.73, 8.49, 7.42], [-3.59, 1.92, 8.23], [-3.58, 6.33, 8.27], [-4.94, 4.25, 7.58], [-1.54, 6.3, 9.86], [-6.18, 8.62, 9.82], [-6.24, 4.15, 9.86], [-1.52, 2.0, 10.06], [-4.7, 4.1, 12.04], [-3.13, 6.42, 12.16], [-3.13, 1.95, 12.16], [-4.7, 8.75, 12.25], [-1.57, 1.9, 14.3], [-6.27, 4.23, 14.39], [-6.27, 8.7, 14.39], [-1.57, 6.56, 14.49], [-4.7, 8.65, 16.54], [-3.13, 2.03, 16.63], [-3.13, 6.5, 16.63], [-4.7, 4.36, 16.72], [-1.57, 6.45, 18.77], [-6.27, 8.78, 18.86], [-6.27, 4.31, 18.86], [-1.57, 2.17, 18.96], [-4.7, 4.26, 21.01], [-3.13, 6.59, 21.1], [-3.13, 2.11, 21.1], [-4.7, 8.92, 21.19], [-1.63, 2.06, 23.29], [-6.15, 4.33, 23.44], [-6.16, 8.86, 23.43], [-1.6, 6.76, 23.46], [-4.57, 8.83, 25.62], [-2.89, 2.16, 25.87], [-2.97, 6.7, 25.76], [-4.44, 4.52, 25.69], [-1.73, 6.46, 28.16], [-6.32, 0.14, 27.85], [-6.15, 4.68, 27.67], [-1.3, 2.17, 28.23], [-11.0, 8.49, 7.42], [-9.85, 1.92, 8.23], [-9.84, 6.33, 8.27], [-11.21, 4.25, 7.58], [-7.8, 6.3, 9.86], [-12.44, 8.62, 9.82], [-12.51, 4.15, 9.86], [-7.78, 2.0, 10.06], [-10.97, 4.1, 12.04], [-9.4, 6.42, 12.16], [-9.4, 1.95, 12.16], [-10.96, 8.75, 12.25], [-7.83, 1.9, 14.3], [0.0, 4.23, 14.39], [0.0, 8.7, 14.39], [-7.83, 6.56, 14.49], [-10.96, 8.65, 16.54], [-9.4, 2.03, 16.63], [-9.4, 6.5, 16.63], [-10.96, 4.36, 16.72], [-7.83, 6.45, 18.77], [0.0, 8.78, 18.86], [0.0, 4.31, 18.86], [-7.83, 2.17, 18.96], [-10.96, 4.26, 21.01], [-9.4, 6.59, 21.1], [-9.4, 2.11, 21.1], [-10.96, 8.92, 21.19], [-7.78, 2.04, 23.17], [-0.12, 4.4, 23.25], [-0.07, 8.88, 23.28], [-7.72, 6.68, 23.34], [-11.04, 8.77, 25.41], [-9.66, 2.23, 25.25], [-9.51, 6.63, 25.27], [-11.13, 4.57, 25.6], [-7.83, 6.68, 27.25], [-12.45, 8.59, 27.8], [-12.44, 4.5, 27.92], [-7.65, 2.56, 27.13], [-2.07, 6.23, 48.58], [-4.2, 6.23, 48.43], [-12.48, 6.24, 48.43], [-4.95, 7.72, 47.64], [-11.73, 7.73, 47.64], [-8.34, 0.26, 46.91], [-6.14, 0.27, 46.95], [-10.53, 0.27, 46.95], [-2.07, 7.72, 46.06], [-4.23, 7.72, 45.96], [-12.45, 7.72, 45.96], [-5.24, 6.23, 45.22], [-11.45, 6.23, 45.22], [-8.34, 7.72, 44.43], [-6.2, 7.72, 44.41], [-10.49, 7.72, 44.41], [-2.07, 6.22, 43.61], [-4.26, 6.23, 43.59], [-12.43, 6.23, 43.59], [-5.21, 7.72, 42.77], [-11.47, 7.72, 42.77], [-8.34, 0.26, 41.94], [-6.18, 0.27, 41.95], [-10.51, 0.28, 41.95], [-2.07, 7.71, 41.16], [-4.24, 7.72, 41.15], [-12.44, 7.72, 41.15], [-5.21, 6.23, 40.32], [-11.47, 6.23, 40.32], [-8.34, 7.71, 39.49], [-6.18, 7.72, 39.5], [-10.51, 7.73, 39.5], [-2.07, 6.22, 38.71], [-4.24, 6.23, 38.7], [-12.44, 6.23, 38.7], [-5.21, 7.72, 37.87], [-11.47, 7.72, 37.87], [-8.34, 0.26, 37.04], [-6.18, 0.27, 37.05], [-10.51, 0.28, 37.05], [-2.07, 7.71, 36.26], [-4.24, 7.72, 36.25], [-12.44, 7.72, 36.25], [-5.21, 6.23, 35.42], [-11.47, 6.23, 35.42], [-8.34, 7.71, 34.56], [-6.19, 7.71, 34.61], [-10.5, 7.72, 34.6], [-2.08, 6.23, 33.76], [-4.26, 6.22, 33.8], [-12.43, 6.23, 33.8], [-5.2, 7.71, 33.01], [-11.5, 7.72, 33.01], [-8.34, 0.25, 32.07], [-6.2, 0.25, 32.21], [-10.48, 0.24, 32.19], [-2.1, 7.72, 31.27], [-4.2, 7.71, 31.41], [-12.51, 7.74, 31.42], [-5.25, 6.24, 30.52], [-11.58, 6.26, 30.55], [-8.78, 7.71, 29.51], [-5.79, 7.78, 29.62], [-11.04, 7.8, 29.55], [-2.07, 0.27, 48.58], [-4.2, 0.27, 48.43], [-12.48, 0.27, 48.43], [-4.95, 1.76, 47.64], [-11.73, 1.77, 47.64], [-8.34, 3.25, 46.91], [-6.14, 3.25, 46.95], [-10.53, 3.25, 46.95], [-2.07, 1.75, 46.06], [-4.23, 1.76, 45.96], [-12.45, 1.76, 45.96], [-5.24, 0.27, 45.22], [-11.45, 0.27, 45.22], [-8.34, 1.75, 44.43], [-6.2, 1.76, 44.41], [-10.49, 1.76, 44.41], [-2.07, 0.26, 43.61], [-4.26, 0.27, 43.59], [-12.43, 0.27, 43.59], [-5.21, 1.76, 42.77], [-11.47, 1.76, 42.77], [-8.34, 3.24, 41.94], [-6.18, 3.25, 41.95], [-10.51, 3.26, 41.95], [-2.07, 1.75, 41.16], [-4.24, 1.76, 41.15], [-12.44, 1.76, 41.15], [-5.21, 0.27, 40.32], [-11.47, 0.27, 40.32], [-8.34, 1.75, 39.49], [-6.18, 1.76, 39.5], [-10.51, 1.77, 39.5], [-2.07, 0.26, 38.71], [-4.24, 0.27, 38.7], [-12.44, 0.27, 38.7], [-5.21, 1.76, 37.87], [-11.47, 1.76, 37.87], [-8.34, 3.24, 37.04], [-6.18, 3.25, 37.05], [-10.51, 3.26, 37.05], [-2.07, 1.75, 36.26], [-4.24, 1.76, 36.25], [-12.44, 1.76, 36.25], [-5.21, 0.27, 35.42], [-11.47, 0.27, 35.42], [-8.34, 1.76, 34.57], [-6.19, 1.76, 34.61], [-10.49, 1.77, 34.6], [-2.08, 0.28, 33.75], [-4.25, 0.27, 33.81], [-12.43, 0.28, 33.81], [-5.19, 1.76, 33.01], [-11.5, 1.77, 33.02], [-8.36, 3.27, 32.04], [-6.21, 3.25, 32.13], [-10.5, 3.3, 32.14], [-2.09, 1.77, 31.2], [-4.22, 1.75, 31.38], [-12.47, 1.76, 31.4], [-5.25, 0.25, 30.65], [-11.43, 0.32, 30.63], [-8.51, 1.75, 29.57], [-5.93, 1.67, 29.69], [-10.7, 1.75, 29.76], [-2.07, 3.25, 48.58], [-4.2, 3.25, 48.43], [-12.48, 3.26, 48.43], [-4.95, 4.74, 47.64], [-11.73, 4.75, 47.64], [-8.34, 6.23, 46.91], [-6.14, 6.23, 46.95], [-10.53, 6.23, 46.95], [-2.07, 4.74, 46.06], [-4.23, 4.74, 45.96], [-12.45, 4.74, 45.96], [-5.24, 3.25, 45.22], [-11.45, 3.25, 45.22], [-8.34, 4.73, 44.43], [-6.2, 4.74, 44.41], [-10.49, 4.74, 44.41], [-2.07, 3.24, 43.61], [-4.26, 3.25, 43.59], [-12.43, 3.25, 43.59], [-5.21, 4.74, 42.77], [-11.47, 4.74, 42.77], [-8.34, 6.22, 41.94], [-6.18, 6.23, 41.95], [-10.51, 6.24, 41.95], [-2.07, 4.73, 41.16], [-4.24, 4.74, 41.15], [-12.44, 4.74, 41.15], [-5.21, 3.25, 40.32], [-11.47, 3.25, 40.32], [-8.34, 4.73, 39.49], [-6.18, 4.74, 39.5], [-10.51, 4.75, 39.5], [-2.07, 3.24, 38.71], [-4.24, 3.25, 38.7], [-12.44, 3.25, 38.7], [-5.21, 4.74, 37.87], [-11.47, 4.74, 37.87], [-8.34, 6.22, 37.04], [-6.18, 6.23, 37.05], [-10.51, 6.24, 37.05], [-2.07, 4.73, 36.26], [-4.24, 4.74, 36.25], [-12.44, 4.74, 36.25], [-5.21, 3.25, 35.42], [-11.47, 3.25, 35.42], [-8.34, 4.74, 34.56], [-6.19, 4.74, 34.59], [-10.5, 4.75, 34.59], [-2.08, 3.24, 33.75], [-4.26, 3.25, 33.79], [-12.44, 3.25, 33.8], [-5.2, 4.74, 32.97], [-11.5, 4.75, 32.99], [-8.36, 6.22, 32.0], [-6.21, 6.22, 32.11], [-10.51, 6.23, 32.06], [-2.11, 4.74, 31.27], [-4.23, 4.73, 31.37], [-12.52, 4.75, 31.39], [-5.29, 3.2, 30.54], [-11.46, 3.21, 30.58], [-8.98, 4.55, 28.69], [-5.74, 4.71, 29.54], [-11.11, 4.72, 29.47]], "largest_force_eV_per_A": 0.035}, "notes_on_the_results": {"warnings": ["The joined cell has rearranged, moving an atom of Ag in AgAlO₂ by 1.2 Å, and another search could end elsewhere.", "The crystals have begun to react or mix, and the values include that. These atoms have lost at least half of their shortest bonds to their own crystal, and are bonded to the other: 2 Ag of AgAlO₂ (from O to Te)."]}, "run_times": ["structure search with the learned potential PET-MAD and D3 (272 atoms): 731 s on 16 vCPUs (AMD EPYC).", "r²SCAN+rVV10 potentials and edges of a bulk crystal in our DFT code, 2 runs (4 to 8 atoms): 3 to 5 s each on 16 vCPUs (AMD EPYC).", "HSE06 band edges of a bulk crystal in our DFT code, 2 runs (4 to 8 atoms): 8 s each on 16 vCPUs (AMD EPYC).", "r²SCAN+rVV10 relaxation of a slab in our DFT code, 3 runs (80 to 272 atoms): 35 to 1,138 s each on 16 vCPUs (AMD EPYC, Intel Xeon).", "r²SCAN+rVV10 single point of a slab in our DFT code (272 atoms): 418 s on 60 vCPUs (Intel Xeon).", "r²SCAN+rVV10 single point of a slab in our DFT code, 2 runs (80 to 192 atoms): 104 to 197 s each on 16 vCPUs (AMD EPYC, Intel Xeon)."]}